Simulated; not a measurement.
{"material": "R3m InGaZnO₄(11-20) on R-3c Al₂O₃(01-12)", "family": "junctions of semiconductors and insulators", "design": {"substrate": "Al2O3", "film": "InGaZnO4", "fit": 1}, "method": "One abrupt interface between two stoichiometric slabs in vacuum, at 0 K, with the film strained to the substrate. Indices are on the axes of each space group's standard setting. Each crystal was relaxed beforehand in r²SCAN+rVV10 in VASP. The learned potential PET-MAD ranked its faces and endings, and with D3 chose the arrangement, and but for magnetic metals and some other magnets set the film's thinning and inner displacements and each slab's far face, which DFT holds as they are. r²SCAN+rVV10 in our DFT code (PAW, 480 eV, dipole correction) relaxed up to 6 Å on each side of the interface, and the same atoms of each slab alone, for up to three pairs of endings. The values are those of the pair with the highest work of separation less the cost of its two cuts, which is the potential's less what the bare slabs gain in DFT. Band edges are those of the unstrained bulk crystals in HSE06, plus any spin–orbit shift from r²SCAN in VASP, lined up by the atoms' potentials in each slab's middle, and followed to the interface along any field there.", "check_against_measurements": {"summary": "The valence offsets were compared with published measurements on 103 pairs, whatever face was measured, and the conduction offsets on 40, many of them derived from measured gaps. They were 0.91 and 0.93 eV off (root mean square). Half of the valence offsets were within 0.38 eV, but 19 missed by over 1 eV, and the worst by 3.9 eV. Sorted afterwards, those with a face that is said to be made neutral by a partly filled plane, or with a warning of a field, did no better than predicting no change, and those with a gap of over 6 eV were about 1.2 eV off. The work and the dipole are unchecked. About a fifth of the library was added after this comparison: most of its magnets, ordered alloys and semimetals, every crystal of over 24 atoms, and those with Pr, Nd or a noble gas.", "properties": {"valence offset": {"bar": "missed, with a mean error in a change of 0.92 eV, against a bar of 0.35 and 1.76 for predicting no change", "least_change_taken_as_resolved": "0.95 eV"}, "conduction offset": {"bar": "missed, with a mean error in a change of 0.70 eV, against a bar of 0.35 and 1.42 for predicting no change", "least_change_taken_as_resolved": "0.95 eV"}}}, "known_limit": "Our DFT code often warns that a k-mesh, which is shifted off Γ, lacks the crystal's symmetry. For 107 bulk crystals with that warning, the HSE06 gaps were within 0.1 eV of VASP's. Its effect on the slabs is untested.", "warnings": ["InGaZnO₄ is a small ordered cell, which stands for a crystal whose mixed atoms are usually disordered. Its gap and band edges may differ from a random one's by a few tenths of an eV.", "Nothing tests how far the two crystals would react in time, or whether this interface could be grown. Other faces, endings or oxygen contents can give very different values."], "caution": "Some of these results are doubtful; see the notes after them.", "substrate": {"formula": "Al2O3", "space_group": "R-3c", "lattice_lengths_A": [4.749, 4.749, 12.952], "face": "(01-12)", "cells_in_the_ending": 1, "outer_planes_before_relaxing": "O₂, Al₂ at 0.4 Å, O₂ at 1.1 Å, Al₂ at 1.8 Å", "on_the_relaxed_bare_face": "each element's outermost atom lies at a depth of 0.0 Å for O and 0.4 Å for Al", "hse06_gap_eV": 8.2, "r2scan_rvv10_gap_without_spin_orbit_coupling_eV": 7.18, "spin_orbit_coupling_included": false, "bare_ionisation_energy_eV": 8.27, "bare_electron_affinity_eV": 0.07}, "film": {"formula": "InGaZnO4", "space_group": "R3m", "lattice_lengths_A": [3.31, 3.31, 25.721], "face": "(11-20)", "cells_in_the_ending": 1, "outer_planes_before_relaxing": "InGaZnO₄, InGaZnO₄ at 1.7 Å", "on_the_relaxed_bare_face": "each element's outermost atom lies at a depth of 0.0 Å for O, 0.2 Å for In, 0.3 Å for Ga and 0.4 Å for Zn", "note": "The lattice lengths are the unstrained crystal's, and the bare levels the strained film's.", "hse06_gap_eV": 2.99, "r2scan_rvv10_gap_without_spin_orbit_coupling_eV": 1.71, "spin_orbit_coupling_included": true, "bare_ionisation_energy_eV": 7.15, "bare_electron_affinity_eV": 4.16}, "fit": "2 cells of InGaZnO₄(11-20) on 4 of Al₂O₃(01-12), with [2-201] along [2-1-10], in 97.2 Å² and 354 atoms; the film is strained by +1.2% and −2.3% in the plane and +0.9% along its normal", "values": {"valence_offset_eV": 0.81, "conduction_offset_eV": -4.4, "work_of_separation_J_per_m2": 1.52, "shortest_distance_across_A": 1.79, "interface_dipole_eV": -0.3, "alignment": "straddling (type I), with the lower conduction edge in InGaZnO₄ and the higher valence edge in InGaZnO₄"}, "standard_errors": {}, "definitions": {"valence_offset_eV": "The film's valence edge less the substrate's.", "conduction_offset_eV": "The film's conduction edge less the substrate's.", "work_of_separation_J_per_m2": "The energy to part the interface into two relaxed slabs, with the film still strained.", "shortest_distance_across_A": "The shortest distance between an atom of the substrate and one of the film.", "interface_dipole_eV": "How far joining raises the film's levels against the substrate's, from where a common vacuum level puts them."}, "search": ["the learned potential PET-MAD, with D3's dispersion, relaxed 32 placings, and has a work of separation of 1.56 J/m² for this one", "Al₂O₃ ends, before relaxing and in one cell of its face, in O₂, Al₂ at 0.4 Å, O₂ at 1.1 Å, Al₂ at 1.8 Å", "InGaZnO₄ ends, before relaxing and in one cell of its face, in InGaZnO₄, InGaZnO₄ at 1.7 Å"], "other_endings": [], "bonding": "shortest distance across 1.79 Å (O–Al, the film's atom first); contacts within 1.17 times their covalent radii and 0.7 Å of both atoms' shortest: O–Al 7.2 per nm² at 1.79–2.01 Å, Ga–O 2.1 per nm² at 1.86–1.94 Å, Zn–O 2.1 per nm² at 1.97–2.03 Å, In–O 2.1 per nm² at 2.11–2.24 Å, Zn–Al 1.0 per nm² at 2.68 Å", "structure": {"cell_A": [[-9.498, 0.0, 0.0], [-4.749, -10.229, 0.0], [0.0, 0.0, 48.0]], "symbols": "O O Al Al O O Al Al O O O O Al Al O O Al Al O O O O Al Al O O Al Al O O O O Al Al O O Al Al O O O O Al Al O O Al Al O O O O Al Al O O Al Al O O O O Al Al O O Al Al O O O O Al Al O O Al Al O O O O Al Al O O Al Al O O O O Al Al O O Al Al O O O O Al Al O O Al Al O O O O Al Al O O Al Al O O O O Al Al O O Al Al O O O O Al Al O O Al Al O O O O Al Al O O Al Al O O O O Al Al O O Al Al O O O O Al Al O O Al Al O O O O Al Al O O Al Al O O O O Al Al O O Al Al O O O O Al Al O O Al Al O O Zn In Ga O O O O Zn In Ga O O O O Zn In Ga O O O O Zn In Ga O O O O Zn In Ga O O O O Zn In Ga O O O O Zn In Ga O O O O Zn In Ga O O O O Zn In Ga O O O O Zn In Ga O O O O Zn In Ga O O O O Zn In Ga O O O O Zn In Ga O O O O Zn In Ga O O O O Zn In Ga O O O O Zn In Ga O O O O Zn In Ga O O O O Zn In Ga O O O O Zn In Ga O O O O Zn In Ga O O O O Zn In Ga O O O O Zn In Ga O O O O", "substrate_atoms": 200, "positions_from_the_learned_potential_A": [[-6.36, -4.1, 6.79], [-5.51, -1.54, 6.79], [-4.88, -4.99, 7.2], [-6.99, -2.43, 7.2], [-8.05, -0.96, 7.7], [-8.57, -3.52, 7.7], [-7.14, -4.64, 8.48], [-9.48, -2.08, 8.48], [-5.48, -0.27, 8.93], [-6.39, -2.82, 8.93], [-8.76, -2.0, 10.2], [-7.86, -4.55, 10.2], [-7.12, -2.77, 10.59], [-4.75, -0.21, 10.59], [-5.67, -3.88, 11.3], [-6.2, -1.32, 11.3], [-9.5, -2.44, 12.01], [-7.12, -5.0, 12.01], [-7.85, -3.21, 12.36], [-8.77, -0.65, 12.36], [-6.4, -4.91, 13.71], [-5.48, -2.35, 13.71], [-4.75, -0.56, 14.06], [-7.12, -3.12, 14.06], [-8.04, -1.68, 14.77], [-8.58, -4.23, 14.77], [-7.12, -0.23, 15.48], [-9.5, -2.79, 15.48], [-5.48, -1.0, 15.83], [-6.4, -3.56, 15.83], [-8.77, -2.7, 17.18], [-7.85, -0.15, 17.18], [-7.12, -3.47, 17.53], [-4.75, -0.91, 17.53], [-5.67, -4.58, 18.23], [-6.2, -2.03, 18.23], [-9.52, -3.13, 19.0], [-7.12, -0.6, 18.97], [-7.86, -3.89, 19.32], [-8.77, -1.36, 19.33], [-6.38, -0.56, 20.65], [-5.47, -3.09, 20.66], [-4.7, -1.33, 21.0], [-7.18, -3.78, 21.04], [-8.03, -2.34, 21.82], [-8.64, -4.88, 21.78], [-6.98, -0.87, 22.52], [-9.61, -3.39, 22.61], [-5.39, -1.78, 22.78], [-6.47, -4.22, 22.8], [-11.11, -4.1, 6.79], [-0.77, -1.54, 6.79], [-9.63, -4.99, 7.2], [-2.24, -2.43, 7.2], [-3.3, -0.96, 7.7], [-3.82, -3.52, 7.7], [-2.39, -4.64, 8.48], [-4.73, -2.08, 8.48], [-0.73, -0.27, 8.93], [-1.64, -2.82, 8.93], [-4.01, -2.0, 10.2], [-3.11, -4.55, 10.2], [-2.37, -2.77, 10.59], [-9.5, -0.21, 10.59], [-10.42, -3.88, 11.3], [-1.45, -1.32, 11.3], [-4.75, -2.44, 12.01], [-2.37, -5.0, 12.01], [-3.1, -3.21, 12.36], [-4.02, -0.65, 12.36], [-11.15, -4.91, 13.71], [-10.23, -2.35, 13.71], [-9.5, -0.56, 14.06], [-2.37, -3.12, 14.06], [-3.29, -1.68, 14.77], [-3.83, -4.23, 14.77], [-2.37, -0.23, 15.48], [-4.75, -2.79, 15.48], [-0.73, -1.0, 15.83], [-11.15, -3.56, 15.83], [-4.02, -2.7, 17.18], [-3.1, -0.15, 17.18], [-2.37, -3.47, 17.53], [-9.5, -0.91, 17.53], [-10.42, -4.58, 18.25], [-1.45, -2.03, 18.23], [-4.75, -3.16, 18.96], [-2.36, -0.59, 18.95], [-3.11, -3.93, 19.33], [-4.01, -1.37, 19.3], [-1.62, -0.51, 20.6], [-10.23, -3.06, 20.71], [-9.47, -1.25, 21.06], [-2.37, -3.87, 21.07], [-3.27, -2.43, 21.78], [-3.85, -5.01, 21.8], [-2.32, -0.83, 22.44], [-4.8, -3.6, 22.43], [-10.2, -1.59, 22.78], [-11.16, -4.37, 22.82], [-6.36, -9.21, 6.79], [-5.51, -6.65, 6.79], [-4.88, -10.11, 7.2], [-6.99, -7.55, 7.2], [-8.05, -6.08, 7.7], [-8.57, -8.63, 7.7], [-7.14, -9.75, 8.48], [-9.48, -7.2, 8.48], [-5.48, -5.38, 8.93], [-6.39, -7.94, 8.93], [-8.76, -7.11, 10.2], [-7.86, -9.67, 10.2], [-7.12, -7.88, 10.59], [-4.75, -5.32, 10.59], [-5.67, -9.0, 11.3], [-6.2, -6.44, 11.3], [-9.5, -7.55, 12.01], [-7.12, -10.11, 12.01], [-7.85, -8.32, 12.36], [-8.77, -5.76, 12.36], [-6.4, -10.02, 13.71], [-5.48, -7.47, 13.71], [-4.75, -5.68, 14.06], [-7.12, -8.23, 14.06], [-8.04, -6.79, 14.77], [-8.58, -9.35, 14.77], [-7.12, -5.35, 15.48], [-9.5, -7.91, 15.48], [-5.48, -6.12, 15.83], [-6.4, -8.67, 15.83], [-8.77, -7.82, 17.18], [-7.85, -5.26, 17.18], [-7.12, -8.59, 17.53], [-4.75, -6.03, 17.53], [-5.66, -9.69, 18.21], [-6.21, -7.13, 18.22], [-9.49, -8.26, 18.91], [-7.13, -5.69, 18.96], [-7.85, -9.03, 19.29], [-8.78, -6.45, 19.3], [-6.44, -5.57, 20.66], [-5.47, -8.11, 20.61], [-4.81, -6.37, 21.0], [-7.06, -8.92, 20.99], [-8.06, -7.51, 21.66], [-8.56, -10.08, 21.69], [-7.26, -5.94, 22.51], [-9.55, -8.64, 22.11], [-5.68, -6.82, 22.84], [-6.37, -9.36, 22.63], [-11.11, -9.21, 6.79], [-10.26, -6.65, 6.79], [-9.63, -10.11, 7.2], [-11.74, -7.55, 7.2], [-3.3, -6.08, 7.7], [-13.32, -8.63, 7.7], [-11.89, -9.75, 8.48], [-4.73, -7.2, 8.48], [-10.23, -5.38, 8.93], [-11.14, -7.94, 8.93], [-4.01, -7.11, 10.2], [-12.61, -9.67, 10.2], [-11.87, -7.88, 10.59], [-9.5, -5.32, 10.59], [-10.42, -9.0, 11.3], [-10.95, -6.44, 11.3], [-4.75, -7.55, 12.01], [-11.87, -10.11, 12.01], [-12.6, -8.32, 12.36], [-4.02, -5.76, 12.36], [-11.15, -10.02, 13.71], [-10.23, -7.47, 13.71], [-9.5, -5.68, 14.06], [-11.87, -8.23, 14.06], [-3.29, -6.79, 14.77], [-13.33, -9.35, 14.77], [-11.87, -5.35, 15.48], [-4.75, -7.91, 15.48], [-10.23, -6.12, 15.83], [-11.15, -8.67, 15.83], [-4.02, -7.82, 17.18], [-3.1, -5.26, 17.18], [-11.87, -8.59, 17.53], [-9.5, -6.03, 17.53], [-10.42, -9.7, 18.22], [-10.96, -7.13, 18.2], [-4.74, -8.25, 18.94], [-11.87, -5.7, 18.96], [-12.61, -9.05, 19.32], [-4.03, -6.45, 19.3], [-11.17, -5.65, 20.66], [-10.29, -8.19, 20.52], [-9.49, -6.34, 21.0], [-11.91, -8.98, 21.04], [-12.87, -7.54, 21.72], [-13.3, -10.04, 21.88], [-11.81, -6.25, 22.45], [-4.81, -8.5, 22.48], [-10.15, -6.98, 22.68], [-11.02, -9.42, 22.7], [-7.58, -2.49, 40.85], [-2.75, -5.01, 40.96], [-4.42, -2.44, 40.94], [-4.92, -4.23, 41.07], [-5.99, -1.51, 41.17], [-2.62, -2.94, 41.21], [-9.34, -1.9, 41.11], [-8.63, -5.45, 39.53], [-10.69, -2.62, 39.53], [-7.96, -9.95, 39.45], [-4.02, -1.42, 39.37], [-9.72, -9.04, 39.55], [-3.81, -5.66, 39.22], [-10.51, -4.75, 39.54], [-7.44, -2.93, 37.77], [-11.81, -5.23, 37.76], [-4.36, -2.28, 37.75], [-5.26, -3.94, 37.77], [-6.18, -1.39, 37.81], [-2.57, -3.08, 37.79], [-9.3, -2.27, 37.78], [-8.66, -5.49, 36.12], [-10.69, -2.65, 36.11], [-7.92, -9.94, 36.11], [-3.98, -1.42, 36.11], [-9.72, -9.12, 36.12], [-3.75, -5.6, 36.12], [-10.51, -4.8, 36.11], [-7.47, -2.93, 34.45], [-11.88, -5.21, 34.45], [-4.36, -2.27, 34.45], [-5.17, -3.98, 34.45], [-6.16, -1.45, 34.45], [-2.56, -3.04, 34.45], [-9.32, -2.24, 34.44], [-8.66, -5.49, 32.78], [-10.69, -2.65, 32.78], [-7.92, -9.94, 32.78], [-3.98, -1.42, 32.78], [-9.72, -9.12, 32.78], [-3.75, -5.6, 32.78], [-10.51, -4.8, 32.78], [-7.47, -2.93, 31.11], [-11.88, -5.21, 31.11], [-4.36, -2.27, 31.11], [-5.17, -3.98, 31.11], [-6.16, -1.45, 31.11], [-2.56, -3.04, 31.11], [-9.32, -2.24, 31.11], [-8.66, -5.49, 29.44], [-10.69, -2.65, 29.44], [-7.92, -9.94, 29.44], [-3.98, -1.42, 29.44], [-9.72, -9.12, 29.44], [-3.75, -5.6, 29.44], [-10.51, -4.8, 29.44], [-7.34, -2.93, 27.81], [-11.87, -5.22, 27.86], [-4.37, -2.18, 27.76], [-5.13, -3.9, 27.85], [-6.18, -1.39, 27.77], [-2.53, -2.97, 27.59], [-9.19, -2.27, 27.87], [-8.41, -5.51, 25.99], [-10.29, -2.83, 26.22], [-7.59, -10.16, 25.85], [-4.35, -1.11, 26.12], [-10.5, -8.53, 25.83], [-3.73, -5.56, 26.27], [-10.45, -4.93, 26.19], [-7.31, -3.22, 24.29], [-2.54, -4.69, 24.73], [-4.42, -1.79, 24.37], [-4.36, -3.65, 24.34], [-7.29, -1.24, 24.29], [-2.85, -1.01, 24.13], [-9.25, -3.26, 24.41], [-9.96, -7.61, 40.85], [-5.13, -10.13, 40.96], [-6.79, -7.55, 40.94], [-7.29, -9.35, 41.07], [-8.37, -6.63, 41.17], [-5.0, -8.05, 41.21], [-11.71, -7.01, 41.11], [-6.25, -0.34, 39.53], [-13.06, -7.74, 39.53], [-5.59, -4.84, 39.45], [-6.39, -6.53, 39.37], [-7.35, -3.93, 39.55], [-1.44, -0.54, 39.22], [-12.89, -9.86, 39.54], [-9.82, -8.05, 37.77], [-9.43, -0.12, 37.76], [-6.73, -7.39, 37.75], [-7.64, -9.05, 37.77], [-8.56, -6.51, 37.81], [-4.94, -8.2, 37.79], [-11.67, -7.39, 37.78], [-6.28, -0.37, 36.12], [-13.06, -7.76, 36.11], [-5.55, -4.82, 36.11], [-6.36, -6.54, 36.11], [-7.34, -4.01, 36.12], [-1.37, -0.48, 36.12], [-12.88, -9.91, 36.11], [-9.85, -8.05, 34.45], [-9.5, -0.09, 34.45], [-6.73, -7.38, 34.45], [-7.54, -9.1, 34.45], [-8.53, -6.57, 34.45], [-4.94, -8.15, 34.45], [-11.69, -7.36, 34.44], [-6.28, -0.37, 32.78], [-13.06, -7.76, 32.78], [-5.55, -4.82, 32.78], [-6.36, -6.54, 32.78], [-7.34, -4.01, 32.78], [-1.37, -0.48, 32.78], [-12.88, -9.91, 32.78], [-9.85, -8.05, 31.11], [-9.5, -0.09, 31.11], [-6.73, -7.38, 31.11], [-7.54, -9.1, 31.11], [-8.53, -6.57, 31.11], [-4.94, -8.15, 31.11], [-11.69, -7.36, 31.11], [-6.28, -0.37, 29.44], [-13.06, -7.76, 29.44], [-5.55, -4.82, 29.44], [-6.36, -6.54, 29.44], [-7.34, -4.01, 29.44], [-1.37, -0.48, 29.44], [-12.88, -9.91, 29.44], [-9.84, -8.05, 27.71], [-9.48, -0.05, 27.82], [-6.71, -7.49, 27.75], [-7.62, -9.23, 27.66], [-8.47, -6.57, 27.69], [-4.95, -8.19, 27.8], [-11.7, -7.33, 27.84], [-6.31, -0.22, 26.12], [-12.66, -7.8, 25.88], [-5.43, -4.89, 26.25], [-6.21, -6.58, 26.13], [-7.07, -3.99, 26.07], [-1.15, -0.73, 26.07], [-12.9, -9.91, 26.25], [-9.51, -7.51, 24.54], [-9.25, -0.46, 24.46], [-6.4, -7.55, 24.5], [-7.83, -8.62, 24.94], [-7.95, -6.21, 24.18], [-4.69, -8.58, 24.35], [-12.19, -6.62, 24.15]], "relaxed_positions_A": [[-6.36, -4.1, 6.79], [-5.51, -1.54, 6.79], [-4.88, -4.99, 7.2], [-6.99, -2.43, 7.2], [-8.05, -0.96, 7.7], [-8.57, -3.52, 7.7], [-7.14, -4.64, 8.48], [-9.48, -2.08, 8.48], [-5.48, -0.27, 8.93], [-6.39, -2.82, 8.93], [-8.76, -2.0, 10.2], [-7.86, -4.55, 10.2], [-7.12, -2.77, 10.59], [-4.75, -0.21, 10.59], [-5.67, -3.88, 11.3], [-6.2, -1.32, 11.3], [-9.5, -2.44, 12.01], [-7.12, -5.0, 12.01], [-7.85, -3.21, 12.36], [-8.77, -0.65, 12.36], [-6.4, -4.91, 13.71], [-5.48, -2.35, 13.71], [-4.75, -0.56, 14.06], [-7.12, -3.12, 14.06], [-8.04, -1.68, 14.77], [-8.58, -4.23, 14.77], [-7.12, -0.23, 15.48], [-9.5, -2.79, 15.48], [-5.48, -1.0, 15.83], [-6.4, -3.56, 15.83], [-8.77, -2.7, 17.18], [-7.85, -0.15, 17.18], [-7.12, -3.47, 17.53], [-4.75, -0.91, 17.53], [-5.67, -4.59, 18.25], [-6.2, -2.04, 18.25], [-9.52, -3.13, 18.99], [-7.12, -0.6, 18.96], [-7.87, -3.9, 19.32], [-8.76, -1.36, 19.34], [-6.39, -0.56, 20.65], [-5.47, -3.09, 20.66], [-4.7, -1.33, 21.0], [-7.18, -3.79, 21.03], [-8.02, -2.35, 21.84], [-8.64, -4.89, 21.79], [-6.97, -0.87, 22.52], [-9.6, -3.4, 22.6], [-5.39, -1.79, 22.79], [-6.46, -4.23, 22.8], [-11.11, -4.1, 6.79], [-0.77, -1.54, 6.79], [-9.63, -4.99, 7.2], [-2.24, -2.43, 7.2], [-3.3, -0.96, 7.7], [-3.82, -3.52, 7.7], [-2.39, -4.64, 8.48], [-4.73, -2.08, 8.48], [-0.73, -0.27, 8.93], [-1.64, -2.82, 8.93], [-4.01, -2.0, 10.2], [-3.11, -4.55, 10.2], [-2.37, -2.77, 10.59], [-9.5, -0.21, 10.59], [-10.42, -3.88, 11.3], [-1.45, -1.32, 11.3], [-4.75, -2.44, 12.01], [-2.37, -5.0, 12.01], [-3.1, -3.21, 12.36], [-4.02, -0.65, 12.36], [-11.15, -4.91, 13.71], [-10.23, -2.35, 13.71], [-9.5, -0.56, 14.06], [-2.37, -3.12, 14.06], [-3.29, -1.68, 14.77], [-3.83, -4.23, 14.77], [-2.37, -0.23, 15.48], [-4.75, -2.79, 15.48], [-0.73, -1.0, 15.83], [-11.15, -3.56, 15.83], [-4.02, -2.7, 17.18], [-3.1, -0.15, 17.18], [-2.37, -3.47, 17.53], [-9.5, -0.91, 17.53], [-10.42, -4.59, 18.26], [-1.45, -2.04, 18.25], [-4.75, -3.16, 18.95], [-2.37, -0.59, 18.95], [-3.11, -3.93, 19.34], [-4.01, -1.37, 19.31], [-1.62, -0.51, 20.61], [-10.23, -3.06, 20.72], [-9.48, -1.26, 21.06], [-2.37, -3.87, 21.06], [-3.27, -2.44, 21.79], [-3.85, -5.02, 21.82], [-2.32, -0.84, 22.44], [-4.8, -3.6, 22.42], [-10.2, -1.6, 22.78], [-11.16, -4.37, 22.83], [-6.36, -9.21, 6.79], [-5.51, -6.65, 6.79], [-4.88, -10.11, 7.2], [-6.99, -7.55, 7.2], [-8.05, -6.08, 7.7], [-8.57, -8.63, 7.7], [-7.14, -9.75, 8.48], [-9.48, -7.2, 8.48], [-5.48, -5.38, 8.93], [-6.39, -7.94, 8.93], [-8.76, -7.11, 10.2], [-7.86, -9.67, 10.2], [-7.12, -7.88, 10.59], [-4.75, -5.32, 10.59], [-5.67, -9.0, 11.3], [-6.2, -6.44, 11.3], [-9.5, -7.55, 12.01], [-7.12, -10.11, 12.01], [-7.85, -8.32, 12.36], [-8.77, -5.76, 12.36], [-6.4, -10.02, 13.71], [-5.48, -7.47, 13.71], [-4.75, -5.68, 14.06], [-7.12, -8.23, 14.06], [-8.04, -6.79, 14.77], [-8.58, -9.35, 14.77], [-7.12, -5.35, 15.48], [-9.5, -7.91, 15.48], [-5.48, -6.12, 15.83], [-6.4, -8.67, 15.83], [-8.77, -7.82, 17.18], [-7.85, -5.26, 17.18], [-7.12, -8.59, 17.53], [-4.75, -6.03, 17.53], [-5.66, -9.7, 18.23], [-6.21, -7.14, 18.24], [-9.5, -8.26, 18.9], [-7.13, -5.69, 18.96], [-7.85, -9.03, 19.3], [-8.78, -6.45, 19.3], [-6.44, -5.58, 20.67], [-5.47, -8.12, 20.62], [-4.81, -6.37, 21.0], [-7.06, -8.93, 20.99], [-8.06, -7.52, 21.67], [-8.56, -10.1, 21.7], [-7.26, -5.95, 22.49], [-9.55, -8.65, 22.11], [-5.68, -6.82, 22.84], [-6.37, -9.36, 22.65], [-11.11, -9.21, 6.79], [-10.26, -6.65, 6.79], [-9.63, -10.11, 7.2], [-11.74, -7.55, 7.2], [-3.3, -6.08, 7.7], [-13.32, -8.63, 7.7], [-11.89, -9.75, 8.48], [-4.73, -7.2, 8.48], [-10.23, -5.38, 8.93], [-11.14, -7.94, 8.93], [-4.01, -7.11, 10.2], [-12.61, -9.67, 10.2], [-11.87, -7.88, 10.59], [-9.5, -5.32, 10.59], [-10.42, -9.0, 11.3], [-10.95, -6.44, 11.3], [-4.75, -7.55, 12.01], [-11.87, -10.11, 12.01], [-12.6, -8.32, 12.36], [-4.02, -5.76, 12.36], [-11.15, -10.02, 13.71], [-10.23, -7.47, 13.71], [-9.5, -5.68, 14.06], [-11.87, -8.23, 14.06], [-3.29, -6.79, 14.77], [-13.33, -9.35, 14.77], [-11.87, -5.35, 15.48], [-4.75, -7.91, 15.48], [-10.23, -6.12, 15.83], [-11.15, -8.67, 15.83], [-4.02, -7.82, 17.18], [-3.1, -5.26, 17.18], [-11.87, -8.59, 17.53], [-9.5, -6.03, 17.53], [-10.42, -9.71, 18.23], [-10.96, -7.14, 18.22], [-4.74, -8.25, 18.94], [-11.88, -5.7, 18.95], [-12.62, -9.05, 19.33], [-4.03, -6.46, 19.31], [-11.16, -5.65, 20.67], [-10.28, -8.19, 20.53], [-9.49, -6.35, 21.0], [-11.9, -8.99, 21.04], [-12.86, -7.54, 21.73], [-13.3, -10.05, 21.89], [-11.81, -6.26, 22.44], [-4.81, -8.5, 22.47], [-10.15, -6.98, 22.68], [-11.02, -9.42, 22.71], [-7.57, -2.47, 40.85], [-2.74, -4.99, 40.96], [-4.41, -2.42, 40.94], [-4.91, -4.21, 41.07], [-5.98, -1.49, 41.17], [-2.61, -2.92, 41.21], [-9.33, -1.87, 41.11], [-8.62, -5.43, 39.53], [-10.68, -2.6, 39.53], [-7.95, -9.93, 39.45], [-4.01, -1.39, 39.37], [-9.71, -9.02, 39.55], [-3.8, -5.64, 39.22], [-10.5, -4.73, 39.53], [-7.43, -2.91, 37.76], [-11.8, -5.21, 37.76], [-4.35, -2.26, 37.75], [-5.25, -3.92, 37.77], [-6.17, -1.37, 37.81], [-2.56, -3.06, 37.79], [-9.28, -2.25, 37.78], [-8.65, -5.47, 36.11], [-10.68, -2.63, 36.11], [-7.91, -9.92, 36.11], [-3.97, -1.4, 36.11], [-9.71, -9.1, 36.11], [-3.74, -5.58, 36.11], [-10.5, -4.78, 36.11], [-7.46, -2.91, 34.44], [-11.87, -5.18, 34.44], [-4.35, -2.24, 34.44], [-5.16, -3.96, 34.44], [-6.15, -1.43, 34.44], [-2.55, -3.02, 34.44], [-9.31, -2.22, 34.44], [-8.65, -5.47, 32.78], [-10.68, -2.63, 32.77], [-7.91, -9.92, 32.78], [-3.97, -1.4, 32.77], [-9.71, -9.1, 32.78], [-3.74, -5.58, 32.78], [-10.5, -4.78, 32.77], [-7.46, -2.91, 31.11], [-11.87, -5.18, 31.11], [-4.35, -2.24, 31.11], [-5.16, -3.96, 31.11], [-6.15, -1.43, 31.11], [-2.55, -3.02, 31.11], [-9.31, -2.22, 31.11], [-8.65, -5.47, 29.44], [-10.68, -2.63, 29.44], [-7.91, -9.92, 29.44], [-3.97, -1.4, 29.44], [-9.71, -9.1, 29.44], [-3.74, -5.58, 29.44], [-10.5, -4.78, 29.44], [-7.34, -2.92, 27.8], [-11.85, -5.2, 27.85], [-4.36, -2.16, 27.76], [-5.12, -3.88, 27.85], [-6.17, -1.38, 27.79], [-2.52, -2.94, 27.6], [-9.18, -2.26, 27.89], [-8.41, -5.48, 25.97], [-10.27, -2.81, 26.22], [-7.58, -10.16, 25.84], [-4.35, -1.1, 26.14], [-10.49, -8.52, 25.83], [-3.71, -5.55, 26.28], [-10.44, -4.9, 26.19], [-7.3, -3.22, 24.27], [-2.53, -4.68, 24.72], [-4.42, -1.79, 24.38], [-4.38, -3.65, 24.38], [-7.28, -1.22, 24.3], [-2.85, -1.02, 24.14], [-9.24, -3.27, 24.42], [-9.94, -7.58, 40.85], [-5.12, -10.11, 40.96], [-6.78, -7.53, 40.94], [-7.28, -9.33, 41.07], [-8.36, -6.6, 41.17], [-4.99, -8.03, 41.21], [-11.7, -6.99, 41.11], [-6.24, -0.32, 39.53], [-13.05, -7.72, 39.53], [-5.58, -4.81, 39.45], [-6.38, -6.51, 39.37], [-7.34, -3.91, 39.55], [-1.43, -0.52, 39.22], [-12.88, -9.84, 39.53], [-9.81, -8.02, 37.76], [-9.42, -0.09, 37.76], [-6.72, -7.37, 37.75], [-7.63, -9.03, 37.77], [-8.55, -6.48, 37.81], [-4.93, -8.17, 37.79], [-11.66, -7.37, 37.78], [-6.27, -0.35, 36.11], [-13.05, -7.74, 36.11], [-5.54, -4.8, 36.11], [-6.35, -6.52, 36.11], [-7.33, -3.99, 36.11], [-1.36, -0.46, 36.11], [-12.87, -9.89, 36.11], [-9.84, -8.02, 34.44], [-9.49, -0.07, 34.44], [-6.72, -7.36, 34.44], [-7.53, -9.07, 34.44], [-8.52, -6.54, 34.44], [-4.93, -8.13, 34.44], [-11.68, -7.33, 34.44], [-6.27, -0.35, 32.78], [-13.05, -7.74, 32.77], [-5.54, -4.8, 32.78], [-6.35, -6.52, 32.77], [-7.33, -3.99, 32.78], [-1.36, -0.46, 32.78], [-12.87, -9.89, 32.77], [-9.84, -8.02, 31.11], [-9.49, -0.07, 31.11], [-6.72, -7.36, 31.11], [-7.53, -9.07, 31.11], [-8.52, -6.54, 31.11], [-4.93, -8.13, 31.11], [-11.68, -7.33, 31.11], [-6.27, -0.35, 29.44], [-13.05, -7.74, 29.44], [-5.54, -4.8, 29.44], [-6.35, -6.52, 29.44], [-7.33, -3.99, 29.44], [-1.36, -0.46, 29.44], [-12.87, -9.89, 29.44], [-9.83, -8.03, 27.69], [-9.46, -0.03, 27.82], [-6.71, -7.47, 27.73], [-7.61, -9.21, 27.66], [-8.46, -6.54, 27.68], [-4.95, -8.17, 27.82], [-11.68, -7.31, 27.85], [-6.32, -0.22, 26.11], [-12.65, -7.79, 25.87], [-5.41, -4.86, 26.22], [-6.18, -6.56, 26.12], [-7.05, -3.96, 26.07], [-1.14, -0.72, 26.08], [-12.89, -9.89, 26.26], [-9.52, -7.5, 24.53], [-9.25, -0.45, 24.44], [-6.39, -7.54, 24.5], [-7.82, -8.61, 24.98], [-7.94, -6.21, 24.18], [-4.68, -8.57, 24.36], [-12.18, -6.61, 24.15]], "largest_force_eV_per_A": 0.078}, "notes_on_the_results": {"warnings": ["The joined cell has rearranged, moving an atom of O in InGaZnO₄ by 2.0 Å, and another search could end elsewhere."]}, "run_times": ["structure search with the learned potential PET-MAD and D3 (354 atoms): 1,862 s on 16 vCPUs (AMD EPYC).", "r²SCAN+rVV10 potentials and edges of a bulk crystal in our DFT code, 2 runs (7 to 10 atoms): 7 to 8 s each on 16 vCPUs (AMD EPYC).", "HSE06 band edges of a bulk crystal in our DFT code, 2 runs (7 to 10 atoms): 10 to 20 s each on 16 vCPUs (AMD EPYC, Intel Xeon).", "r²SCAN+rVV10 relaxation of a slab in our DFT code, 3 runs (154 to 354 atoms): 80 to 1,129 s each on 16 vCPUs (AMD EPYC).", "r²SCAN+rVV10 single point of a slab in our DFT code, 3 runs (154 to 354 atoms): 80 to 1,269 s each on 16 vCPUs (AMD EPYC, Intel Xeon)."]}